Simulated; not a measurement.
{"formula": "Y8Ge5S", "space_group": "I-4", "property": "orbital make-up of the electronic states", "method": {"name": "r²SCAN, with Löwdin's projections of the states", "program": "our DFT code", "known_error": "In our tests on 61 crystals, our DFT code and VASP agreed within 0.05 eV on a centre and 1 point on a share nine times in ten, but another choice of orbitals often changes a share by 10 to 60% of itself, and typically moves a centre by 0.1 eV, or by 0.3 for an early metal's d and 0.7 for a metal's p."}, "notes": ["Our DFT code projects the states on free atoms' orbitals, made orthogonal by Löwdin's method, and our own script averages over energy, so counts and shares are approximate.", "A shell's centre is the mean energy of the middle 80% of its filled states, over all its element's atoms, and its marks are the means around their 10% and 90% points. Its count includes its share of the bonds, so a formally empty shell has one too.", "Energies are from the Fermi level, and states are counted down to −17 eV. A shell may have gaps between its marks, so its centre is a mean and needn't be a level. Weight in a distant band can pull a mark far out, and the centre too.", "Densities of states are of both spins, and are converged to about 5%, except beside narrow peaks and in dips. Those at the Fermi level are averaged over about 0.1 eV, so beside a steep edge they take in its tail.", "The rest of the states lies in shells that aren't named, such as most elements' outer s, or in no orbital, as between the atoms. Most metals' empty p shells aren't projected on, so their neighbours' counts and shares take in part of that weight.", "The d shell of Y is wide enough to take in part of the neighbours' states, so its weight in the filled states and at the Fermi level can be too high."], "caution": "The crystal's structure or ground state is in some doubt; see the notes after the results.", "values": {"filled_shells": {"Y 4d": {"electrons_per_atom": 2.0, "centre_eV": -2.48, "lower_mark_eV": null, "upper_mark_eV": -0.5}, "Ge 4s": {"electrons_per_atom": 1.4, "centre_eV": -8.47, "lower_mark_eV": -9.0, "upper_mark_eV": -7.3}, "Ge 4p": {"electrons_per_atom": 3.2, "centre_eV": -2.2, "lower_mark_eV": -3.5, "upper_mark_eV": -1.2}, "S 3p": {"electrons_per_atom": 4.7, "centre_eV": -5.13, "lower_mark_eV": -5.4, "upper_mark_eV": -3.7}}, "states_at_the_fermi_level_per_eV_per_atom": 0.54, "mean_states_per_eV_per_atom_in_ranges_from_the_fermi_level": {"−1.5 to 0 eV": 0.42, "−0.3 to 0 eV": 0.45, "0 to 0.3 eV": 0.8, "0 to 1.5 eV": 0.65}, "shares_at_the_fermi_level_percent": {"Y 4d": 87, "Ge 4p": 6, "S 3p": 1, "the rest": 6}, "states_at_the_fermi_level_per_eV_per_atom_of_its_element": {"Y 4d": 0.83, "Ge 4s": 0.006, "Ge 4p": 0.092, "S 3p": 0.047}}, "structure": {"cell": {"a": 8.738, "c": 8.864}, "sites": [["Y", "8g", 0.0704, 0.3132, 0.9349], ["Y", "8g", 0.0642, 0.1883, 0.3057], ["Ge", "2a", 0, 0, 0], ["Ge", "8g", 0.1252, 0.2499, 0.6214], ["S", "2c", 0, 0.5, 0.25]], "relaxed_in": "r²SCAN", "starting_structure": "a guess, made by putting other elements into a known structure and scaling its cell"}, "ground_state": {"method": "r²SCAN", "program": "our DFT code", "energy_above_hull_meV_per_atom": 71, "magnetic_order": "ferromagnetic"}, "notes_on_the_results": {"notes": ["Part of Y 4d lies far down, among the s bands, which pull its lower mark down to −7.3 eV, so that isn't given as a value.", "Within 1.5 eV of the Fermi level the density of states, per eV and atom and averaged over about 0.1 eV, is highest (0.96) at +0.25 eV. It stays above half of that from −0.08 to +0.83 eV. Within 1.5 eV of the Fermi level it is lowest (0.037) at −0.50 eV.", "The remaining notes are on the crystal's structure and ground state.", "DFT often gives a metal weak moments that the real one lacks, so this one's may not be real."]}, "run_times": {"this_property": ["Our DFT code, r²SCAN single point with density of states (14 atoms, 6×6×6 k-mesh, 11×11×11 k-mesh for the density of states, spin-polarised): 2.8 min on 16 vCPUs (AMD EPYC)."]}}